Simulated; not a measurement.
{"material": "P3₁21 B₂O₃(01-11) on F-43m CdSe(110)", "family": "junctions of semiconductors and insulators", "design": {"substrate": "CdSe F-43m", "film": "B2O3", "fit": 1}, "method": "One abrupt interface between two stoichiometric slabs in vacuum, at 0 K, with the film strained to the substrate. Indices are on the axes of each space group's standard setting. Each crystal was relaxed beforehand in r²SCAN+rVV10 in VASP. The learned potential PET-MAD ranked its faces and endings, and with D3 chose the arrangement, and but for magnetic metals and some other magnets set the film's thinning and inner displacements and each slab's far face, which DFT holds as they are. r²SCAN+rVV10 in our DFT code (PAW, 480 eV, dipole correction) relaxed up to 6 Å on each side of the interface, and the same atoms of each slab alone, for up to three pairs of endings. The values are those of the pair with the highest work of separation less the cost of its two cuts, which is the potential's less what the bare slabs gain in DFT. Band edges are those of the unstrained bulk crystals in HSE06, plus any spin–orbit shift from r²SCAN in VASP, lined up by the atoms' potentials in each slab's middle, and followed to the interface along any field there.", "check_against_measurements": {"summary": "The valence offsets were compared with published measurements on 103 pairs, whatever face was measured, and the conduction offsets on 40, many of them derived from measured gaps. They were 0.91 and 0.93 eV off (root mean square). Half of the valence offsets were within 0.38 eV, but 19 missed by over 1 eV, and the worst by 3.9 eV. Sorted afterwards, those with a face that is said to be made neutral by a partly filled plane, or with a warning of a field, did no better than predicting no change, and those with a gap of over 6 eV were about 1.2 eV off. The work and the dipole are unchecked. About a fifth of the library was added after this comparison: most of its magnets, ordered alloys and semimetals, every crystal of over 24 atoms, and those with Pr, Nd or a noble gas.", "properties": {"valence offset": {"bar": "missed, with a mean error in a change of 0.92 eV, against a bar of 0.35 and 1.76 for predicting no change", "least_change_taken_as_resolved": "0.95 eV"}, "conduction offset": {"bar": "missed, with a mean error in a change of 0.70 eV, against a bar of 0.35 and 1.42 for predicting no change", "least_change_taken_as_resolved": "0.95 eV"}}}, "known_limit": "Our DFT code often warns that a k-mesh, which is shifted off Γ, lacks the crystal's symmetry. For 107 bulk crystals with that warning, the HSE06 gaps were within 0.1 eV of VASP's. Its effect on the slabs is untested.", "warnings": ["Nothing tests how far the two crystals would react in time, or whether this interface could be grown. Other faces, endings or oxygen contents can give very different values."], "substrate": {"formula": "CdSe", "space_group": "F-43m", "lattice_lengths_A": [6.111, 6.111, 6.111], "face": "(110)", "cells_in_the_ending": 1, "outer_planes_before_relaxing": "CdSe, CdSe at 2.2 Å", "on_the_relaxed_bare_face": "each element's outermost atom lies at a depth of 0.0 Å for Se and 0.7 Å for Cd", "hse06_gap_eV": 1.39, "r2scan_rvv10_gap_without_spin_orbit_coupling_eV": 1.01, "spin_orbit_coupling_included": true, "bare_ionisation_energy_eV": 6.18, "bare_electron_affinity_eV": 4.79}, "film": {"formula": "B2O3", "space_group": "P3_121", "lattice_lengths_A": [4.324, 4.324, 8.191], "face": "(01-11)", "cells_in_the_ending": 1, "outer_planes_before_relaxing": "BO₂, O at 0.6 Å, B₂O₂ at 1.1 Å, B₂O at 1.4 Å", "on_the_relaxed_bare_face": "each element's outermost atom lies at a depth of 0.0 Å for O and 0.4 Å for B", "note": "The lattice lengths are the unstrained crystal's, and the bare levels the strained film's.", "hse06_gap_eV": 8.51, "r2scan_rvv10_gap_without_spin_orbit_coupling_eV": 7.38, "spin_orbit_coupling_included": false, "bare_ionisation_energy_eV": 9.67, "bare_electron_affinity_eV": 1.16}, "fit": "2 cells of B₂O₃(01-11) on 3 of CdSe(110), with [2-1-10] along [1-10], in 79.2 Å² and 216 atoms; the film is strained by +1.8% and −0.1% in the plane and +0.2% along its normal", "values": {"valence_offset_eV": -3.69, "conduction_offset_eV": 3.43, "work_of_separation_J_per_m2": 0.19, "shortest_distance_across_A": 3.12, "interface_dipole_eV": -0.21, "alignment": "straddling (type I), with the lower conduction edge in CdSe and the higher valence edge in CdSe"}, "standard_errors": {}, "definitions": {"valence_offset_eV": "The film's valence edge less the substrate's.", "conduction_offset_eV": "The film's conduction edge less the substrate's.", "work_of_separation_J_per_m2": "The energy to part the interface into two relaxed slabs, with the film still strained.", "shortest_distance_across_A": "The shortest distance between an atom of the substrate and one of the film.", "interface_dipole_eV": "How far joining raises the film's levels against the substrate's, from where a common vacuum level puts them."}, "search": ["the learned potential PET-MAD, with D3's dispersion, relaxed 32 placings, and has a work of separation of 0.18 J/m² for this one", "CdSe ends, before relaxing and in one cell of its face, in CdSe, CdSe at 2.2 Å", "B₂O₃ ends, before relaxing and in one cell of its face, in BO₂, O at 0.6 Å, B₂O₂ at 1.1 Å, B₂O at 1.4 Å", "B₂O₃ is chiral, and the search may have laid it in either hand"], "other_endings": [], "bonding": "shortest distance across 3.12 Å (B–Se, the film's atom first); contacts within 1.17 times their covalent radii and 0.7 Å of both atoms' shortest: none", "structure": {"cell_A": [[4.321, 0.0, 0.0], [0.0, 18.333, 0.0], [0.0, 0.0, 53.76]], "symbols": "Cd Se Cd Se Cd Se Cd Se Cd Se Cd Se Cd Se Cd Se Cd Se Cd Se Cd Se Cd Se Cd Se Cd Se Cd Se Cd Se Cd Se Cd Se Cd Se Cd Se Cd Se Cd Se Cd Se Cd Se Cd Se Cd Se Cd Se Cd Se Cd Se Cd Se Cd Se Cd Se Cd Se O B O O B O B O B O B O O B O O B O O B O B O B O B O O B O O B O O B O B O B O B O O B O O B O O B O B O B O B O O B O O B O O B O B O B O B O O B O O B O O B O B O B O B O O B O O B O O B O B O B O B O O B O O B O O B O B O B O B O O B O O B O O B O B O B O B O O B O O B O O B O B O B O B O O B O", "substrate_atoms": 66, "positions_from_the_learned_potential_A": [[0.0, 0.48, 7.44], [2.17, 1.69, 6.7], [2.17, 3.07, 8.93], [0.0, 4.6, 9.1], [0.01, 0.04, 11.25], [2.16, 1.57, 11.16], [2.16, 3.06, 13.36], [0.0, 4.58, 13.36], [0.0, 0.0, 15.52], [2.16, 1.53, 15.52], [2.16, 3.06, 17.68], [0.0, 4.58, 17.68], [0.0, 0.0, 19.84], [2.16, 1.53, 19.84], [2.16, 3.06, 22.0], [0.0, 4.58, 22.0], [4.3, 0.07, 24.1], [2.14, 1.59, 24.18], [2.29, 3.03, 26.45], [0.11, 4.56, 26.23], [0.3, 0.36, 27.93], [2.45, 1.59, 28.59], [0.0, 6.59, 7.44], [2.17, 7.8, 6.7], [2.17, 9.18, 8.93], [0.0, 10.71, 9.1], [0.01, 6.15, 11.25], [2.16, 7.68, 11.16], [2.16, 9.17, 13.36], [0.0, 10.69, 13.36], [0.0, 6.11, 15.52], [2.16, 7.64, 15.52], [2.16, 9.17, 17.68], [0.0, 10.69, 17.68], [0.0, 6.11, 19.84], [2.16, 7.64, 19.84], [2.16, 9.17, 22.0], [0.0, 10.69, 22.0], [0.03, 6.17, 24.12], [2.19, 7.72, 24.23], [2.11, 9.18, 26.51], [4.27, 10.74, 26.42], [4.24, 6.48, 27.95], [2.08, 7.69, 28.67], [0.0, 12.7, 7.44], [2.17, 13.91, 6.7], [2.17, 15.29, 8.93], [0.0, 16.82, 9.1], [0.01, 12.26, 11.25], [2.16, 13.8, 11.16], [2.16, 15.28, 13.36], [0.0, 16.8, 13.36], [0.0, 12.22, 15.52], [2.16, 13.75, 15.52], [2.16, 15.28, 17.68], [0.0, 16.8, 17.68], [0.0, 12.22, 19.84], [2.16, 13.75, 19.84], [2.16, 15.28, 22.0], [0.0, 16.8, 22.0], [0.02, 12.18, 24.19], [2.18, 13.72, 24.13], [2.14, 15.28, 26.29], [4.32, 16.8, 26.18], [4.14, 12.78, 28.1], [1.99, 14.1, 28.58], [2.7, 16.08, 47.06], [2.13, 17.23, 46.61], [0.62, 9.27, 46.77], [4.1, 14.3, 46.53], [3.23, 15.24, 46.1], [1.62, 12.93, 46.22], [0.26, 13.1, 46.15], [1.02, 17.18, 45.79], [2.41, 11.9, 45.82], [3.78, 12.02, 45.85], [0.84, 9.91, 45.57], [1.92, 10.72, 45.38], [2.93, 15.48, 44.78], [3.46, 8.57, 44.57], [0.15, 9.5, 44.45], [0.25, 14.24, 43.62], [3.52, 15.12, 43.59], [0.59, 17.32, 43.49], [1.93, 12.78, 43.02], [0.91, 13.59, 42.62], [3.77, 11.45, 42.58], [2.41, 11.6, 42.54], [2.95, 15.57, 42.42], [0.25, 10.39, 42.24], [1.6, 10.56, 42.18], [3.06, 8.38, 42.18], [4.09, 9.19, 41.78], [0.62, 13.85, 41.3], [3.46, 16.04, 41.23], [0.21, 16.89, 41.19], [2.37, 12.68, 40.2], [1.3, 13.53, 40.15], [2.78, 15.7, 40.08], [4.09, 11.21, 39.6], [3.06, 12.02, 39.21], [1.6, 9.84, 39.21], [0.25, 10.01, 39.15], [0.76, 13.99, 38.99], [2.41, 8.8, 38.83], [3.76, 8.97, 38.77], [3.06, 15.96, 38.77], [4.09, 16.77, 38.37], [2.78, 12.27, 37.89], [1.3, 14.45, 37.82], [2.37, 15.3, 37.77], [0.21, 11.09, 36.79], [3.46, 11.94, 36.74], [0.62, 14.12, 36.67], [1.93, 9.62, 36.19], [0.87, 10.39, 35.82], [1.61, 17.43, 35.8], [2.41, 8.42, 35.74], [2.95, 12.41, 35.55], [2.41, 16.38, 35.44], [3.77, 16.54, 35.39], [0.91, 14.39, 35.36], [1.92, 15.2, 34.95], [0.56, 10.61, 34.49], [3.52, 12.86, 34.39], [0.25, 13.74, 34.35], [2.3, 9.27, 33.57], [1.3, 10.21, 33.44], [2.94, 12.48, 33.2], [1.86, 17.32, 32.44], [3.03, 8.86, 32.48], [3.73, 15.98, 32.1], [2.36, 16.1, 32.12], [1.08, 10.78, 32.22], [0.22, 14.89, 31.84], [1.58, 15.03, 31.84], [3.25, 12.72, 31.88], [4.06, 13.69, 31.43], [2.87, 9.53, 31.28], [2.2, 10.71, 31.41], [2.75, 11.86, 30.92], [0.54, 6.92, 47.06], [4.29, 8.06, 46.61], [2.78, 0.11, 46.77], [1.94, 5.13, 46.53], [1.07, 6.07, 46.1], [3.78, 3.77, 46.22], [2.42, 3.93, 46.15], [3.18, 8.01, 45.79], [0.25, 2.73, 45.82], [1.62, 2.85, 45.85], [3.0, 0.74, 45.57], [4.08, 1.55, 45.38], [0.77, 6.32, 44.78], [1.3, 17.74, 44.57], [2.31, 0.33, 44.45], [2.41, 5.08, 43.62], [1.36, 5.96, 43.59], [2.75, 8.15, 43.49], [4.09, 3.61, 43.02], [3.07, 4.42, 42.62], [1.61, 2.28, 42.58], [0.25, 2.43, 42.54], [0.79, 6.41, 42.42], [2.41, 1.22, 42.24], [3.76, 1.39, 42.18], [0.9, 17.55, 42.18], [1.92, 0.02, 41.78], [2.78, 4.69, 41.3], [1.3, 6.87, 41.23], [2.37, 7.72, 41.19], [0.21, 3.51, 40.2], [3.46, 4.36, 40.15], [0.62, 6.54, 40.08], [1.93, 2.04, 39.6], [0.9, 2.85, 39.21], [3.76, 0.67, 39.21], [2.41, 0.84, 39.15], [2.92, 4.83, 38.99], [0.25, 17.97, 38.83], [1.6, 18.14, 38.77], [0.9, 6.8, 38.77], [1.92, 7.61, 38.37], [0.62, 3.1, 37.89], [3.46, 5.28, 37.82], [0.21, 6.14, 37.77], [2.37, 1.92, 36.79], [1.3, 2.77, 36.74], [2.78, 4.95, 36.67], [4.09, 0.46, 36.19], [3.02, 1.22, 35.82], [3.78, 8.27, 35.82], [0.25, 17.59, 35.74], [0.79, 3.24, 35.55], [0.26, 7.22, 35.45], [1.62, 7.36, 35.42], [3.07, 5.22, 35.36], [4.09, 6.04, 34.96], [2.69, 1.43, 34.51], [1.36, 3.7, 34.39], [2.42, 4.57, 34.35], [0.11, 0.15, 33.47], [3.39, 1.07, 33.41], [0.75, 3.36, 33.2], [4.08, 8.03, 32.68], [0.76, 18.1, 32.31], [1.62, 6.76, 32.16], [0.25, 6.87, 32.17], [3.08, 1.68, 32.22], [2.42, 5.69, 31.8], [3.78, 5.87, 31.71], [1.03, 3.6, 31.87], [1.93, 4.5, 31.41], [0.46, 0.42, 31.14], [4.15, 1.64, 31.35], [0.43, 2.79, 30.94]], "relaxed_positions_A": [[0.0, 0.48, 7.44], [2.17, 1.69, 6.7], [2.17, 3.07, 8.93], [0.0, 4.6, 9.1], [0.01, 0.04, 11.25], [2.16, 1.57, 11.16], [2.16, 3.06, 13.36], [0.0, 4.58, 13.36], [0.0, 0.0, 15.52], [2.16, 1.53, 15.52], [2.16, 3.06, 17.68], [0.0, 4.58, 17.68], [0.0, 0.0, 19.84], [2.16, 1.53, 19.84], [2.16, 3.06, 22.0], [0.0, 4.58, 22.0], [4.32, 0.06, 24.09], [2.16, 1.57, 24.18], [2.33, 3.01, 26.44], [0.15, 4.53, 26.23], [0.36, 0.33, 27.96], [2.52, 1.57, 28.62], [0.0, 6.59, 7.44], [2.17, 7.8, 6.7], [2.17, 9.18, 8.93], [0.0, 10.71, 9.1], [0.01, 6.15, 11.25], [2.16, 7.68, 11.16], [2.16, 9.17, 13.36], [0.0, 10.69, 13.36], [0.0, 6.11, 15.52], [2.16, 7.64, 15.52], [2.16, 9.17, 17.68], [0.0, 10.69, 17.68], [0.0, 6.11, 19.84], [2.16, 7.64, 19.84], [2.16, 9.17, 22.0], [0.0, 10.69, 22.0], [0.04, 6.16, 24.12], [2.2, 7.7, 24.22], [2.12, 9.15, 26.5], [4.28, 10.71, 26.42], [4.24, 6.42, 27.97], [2.09, 7.65, 28.67], [0.0, 12.7, 7.44], [2.17, 13.91, 6.7], [2.17, 15.29, 8.93], [0.0, 16.82, 9.1], [0.01, 12.26, 11.25], [2.16, 13.8, 11.16], [2.16, 15.28, 13.36], [0.0, 16.8, 13.36], [0.0, 12.22, 15.52], [2.16, 13.75, 15.52], [2.16, 15.28, 17.68], [0.0, 16.8, 17.68], [0.0, 12.22, 19.84], [2.16, 13.75, 19.84], [2.16, 15.28, 22.0], [0.0, 16.8, 22.0], [0.02, 12.17, 24.19], [2.18, 13.71, 24.14], [2.17, 15.27, 26.29], [4.34, 16.8, 26.2], [4.18, 12.75, 28.07], [2.03, 14.06, 28.58], [2.69, 16.1, 47.04], [2.12, 17.24, 46.59], [0.61, 9.29, 46.75], [4.09, 14.32, 46.51], [3.22, 15.26, 46.09], [1.61, 12.95, 46.2], [0.25, 13.12, 46.13], [1.01, 17.19, 45.77], [2.4, 11.92, 45.8], [3.77, 12.04, 45.83], [0.83, 9.93, 45.56], [1.91, 10.73, 45.36], [2.92, 15.5, 44.76], [3.45, 8.59, 44.55], [0.13, 9.51, 44.43], [0.23, 14.26, 43.6], [3.51, 15.14, 43.58], [0.57, 17.34, 43.47], [1.92, 12.8, 43.0], [0.89, 13.61, 42.6], [3.76, 11.46, 42.56], [2.4, 11.62, 42.53], [2.94, 15.59, 42.4], [0.23, 10.41, 42.22], [1.59, 10.57, 42.16], [3.04, 8.4, 42.16], [4.07, 9.21, 41.77], [0.61, 13.87, 41.29], [3.44, 16.05, 41.21], [0.2, 16.91, 41.17], [2.36, 12.69, 40.18], [1.28, 13.54, 40.14], [2.77, 15.72, 40.06], [4.07, 11.23, 39.59], [3.04, 12.03, 39.19], [1.59, 9.86, 39.2], [0.23, 10.02, 39.14], [0.74, 14.01, 38.97], [2.39, 8.82, 38.81], [3.75, 8.99, 38.75], [3.04, 15.98, 38.75], [4.07, 16.79, 38.35], [2.77, 12.29, 37.87], [1.28, 14.47, 37.8], [2.36, 15.32, 37.76], [0.2, 11.11, 36.77], [3.44, 11.96, 36.72], [0.61, 14.14, 36.65], [1.91, 9.64, 36.17], [0.85, 10.41, 35.79], [1.6, 17.46, 35.76], [2.4, 8.44, 35.71], [2.94, 12.43, 35.54], [2.4, 16.4, 35.41], [3.77, 16.55, 35.35], [0.9, 14.41, 35.34], [1.92, 15.22, 34.93], [0.54, 10.63, 34.47], [3.51, 12.87, 34.37], [0.23, 13.75, 34.33], [2.29, 9.29, 33.56], [1.28, 10.22, 33.41], [2.93, 12.48, 33.19], [1.85, 17.34, 32.42], [3.02, 8.87, 32.47], [3.71, 15.99, 32.1], [2.34, 16.12, 32.11], [1.06, 10.78, 32.19], [0.19, 14.9, 31.84], [1.56, 15.05, 31.85], [3.23, 12.73, 31.87], [4.05, 13.7, 31.43], [2.86, 9.52, 31.28], [2.18, 10.71, 31.39], [2.75, 11.86, 30.92], [0.53, 6.93, 47.04], [4.28, 8.08, 46.59], [2.77, 0.12, 46.75], [1.93, 5.15, 46.51], [1.06, 6.09, 46.09], [3.77, 3.78, 46.2], [2.41, 3.95, 46.13], [3.17, 8.03, 45.77], [0.24, 2.75, 45.8], [1.61, 2.87, 45.83], [2.99, 0.76, 45.56], [4.07, 1.57, 45.36], [0.76, 6.33, 44.76], [1.29, 17.75, 44.55], [2.3, 0.35, 44.43], [2.39, 5.09, 43.6], [1.35, 5.97, 43.58], [2.74, 8.17, 43.47], [4.08, 3.63, 43.0], [3.06, 4.44, 42.6], [1.6, 2.3, 42.56], [0.24, 2.45, 42.53], [0.78, 6.42, 42.4], [2.39, 1.24, 42.22], [3.75, 1.41, 42.16], [0.88, 17.56, 42.16], [1.91, 0.04, 41.77], [2.77, 4.7, 41.29], [1.28, 6.89, 41.21], [2.36, 7.74, 41.17], [0.2, 3.53, 40.18], [3.44, 4.38, 40.14], [0.61, 6.55, 40.06], [1.91, 2.06, 39.59], [0.88, 2.87, 39.19], [3.75, 0.69, 39.2], [2.39, 0.86, 39.14], [2.9, 4.84, 38.97], [0.23, 17.99, 38.81], [1.59, 18.15, 38.75], [0.88, 6.81, 38.75], [1.91, 7.62, 38.35], [0.61, 3.12, 37.87], [3.44, 5.3, 37.8], [0.2, 6.15, 37.76], [2.36, 1.94, 36.77], [1.28, 2.79, 36.72], [2.77, 4.97, 36.65], [4.07, 0.47, 36.17], [3.01, 1.25, 35.79], [3.76, 8.28, 35.79], [0.24, 17.62, 35.7], [0.77, 3.26, 35.54], [0.25, 7.23, 35.42], [1.61, 7.36, 35.39], [3.06, 5.23, 35.34], [4.08, 6.04, 34.94], [2.68, 1.47, 34.48], [1.34, 3.7, 34.36], [2.4, 4.57, 34.34], [0.1, 0.2, 33.45], [3.38, 1.11, 33.37], [0.74, 3.35, 33.19], [4.08, 8.05, 32.68], [0.74, 18.13, 32.29], [1.61, 6.76, 32.18], [0.24, 6.88, 32.18], [3.05, 1.7, 32.18], [2.41, 5.7, 31.81], [3.77, 5.87, 31.72], [1.02, 3.59, 31.85], [1.92, 4.5, 31.41], [0.43, 0.43, 31.11], [4.12, 1.66, 31.3], [0.41, 2.81, 30.91]], "largest_force_eV_per_A": 0.199}, "run_times": ["structure search with the learned potential PET-MAD and D3 (216 atoms): 773 s on 16 vCPUs (AMD EPYC).", "r²SCAN+rVV10 potentials and edges of a bulk crystal in our DFT code, 2 runs (2 to 15 atoms): 5 to 6 s each on 16 vCPUs (AMD EPYC, Intel Xeon).", "HSE06 band edges of a bulk crystal in our DFT code, 2 runs (2 to 15 atoms): 11 to 14 s each on 16 vCPUs (AMD EPYC, Intel Xeon).", "r²SCAN+rVV10 relaxation of a slab in our DFT code, 3 runs (66 to 216 atoms): 53 to 1,449 s each on 16 vCPUs (AMD EPYC, Intel Xeon).", "r²SCAN+rVV10 single point of a slab in our DFT code, 3 runs (66 to 216 atoms): 76 to 661 s each on 16 vCPUs (Intel Xeon)."]}